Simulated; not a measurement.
{"property": "nucleation of a metal on a surface: a small cluster, flat against heaped", "metal": "Re", "atoms": 2, "substrate": "W(110)", "series": ["Re clusters on W(110), by the number of atoms", "Clusters of 2 atoms on W(110), by the metal", "Clusters of 2 Re atoms, by the substrate"], "slab": "The slab was cut from the bulk crystal, and its lowest 48 atoms are held. Its cell has 96 atoms.", "method": "Plane-wave PAW DFT, with a dipole correction, a 3×3 k-mesh and 0.15 eV of Gaussian smearing, from which the energies are extrapolated to none. r²SCAN+rVV10 (cutoff 450 eV) chose the structures. RPBE (420 eV) and PBEsol (420 eV) relaxed those again wherever they give a value, with no wider search. Each of these has its own lattice constant. In the DFT code each final energy had a search for lower electronic states with collinear spins, which doesn't try every magnetic order. There is no spin–orbit, zero-point or thermal term, and no vibrations were calculated. The free atom is in each method's lowest state, which needn't be the real atom's.", "search": "The learned potentials PET-MAD-S v1.6.0 and PET-OMat-S v1.0.0 (with D3) relaxed 200 random, grown and altered starts, and any that split or came within 4.3 Å of its periodic image was dropped. r²SCAN+rVV10 at 450 eV on a 2×2 k-mesh shifted off Γ began to relax 3 of their low structures, and went on with 1, of which 1 had the full settings. A potential also chose some of the relaxations' steps, but every structure here ends on DFT's own forces (at most 0.06 eV/Å, or 0.08 in the other relaxed methods).", "definitions": "A cluster is heaped if an atom sits on top of others, or stands over 1.2 Å above one and clearly further from the slab, so an upright one counts. Any other is called flat, and can be tilted, puckered or even three-dimensional. Either may be a saddle. One under which a bond of the slab has parted counts apart, as reacted. Reactions, alloying and defects weren't searched for. But for their difference, the energies are of the lower of flat and heaped, and a positive binding is a gain.", "known_errors": "This method missed our own marks against measurements. In r²SCAN+rVV10, dimers' binding on metals had a median error of 47% (0.09 eV; always guessing the measured median gives 34%), too strong in 6 of 14, with the right sign in 10 of 11 changes over 0.1 eV. Lone atoms' binding, nearly all on metals, had a median error of 26% (0.53 eV; always guessing the measured median gives 15%), too strong in 21 of 26, with the right sign in 48 of 62 changes over 0.1 eV. Whether the flat cluster of six is the lower gave the observed wetting in 50 of 59 pairs, and wrongly said 'wets' in 9 and 'does not wet' in 0, while guessing that metals alone are wetted gets 50. No nitride, silica or passivated face was among these. A search of twice the effort from another seed, on 25 random pairs of this sort, ended over 0.1 eV lower for 8 of 129 structures and as much higher for 1 (by at most 1.2 eV, or 11% of that one's binding against free atoms). It found 6 forms that the first hadn't, and missed 3. With a denser mesh (and a metal one layer thicker) or a wider sheet, the binding per atom of 12 clusters of four against free atoms moved by at most 0.09 eV (2%). Heaped less flat moved by at most 0.11 eV (10% of its mean size), but for one case whose new search missed the lowest heap, by 2.0 eV.", "energies_eV": {"binding per atom, against lone adatoms": {"r²SCAN+rVV10": -0.08, "RPBE": -0.09, "PBEsol": -0.02}, "binding of the last atom, against a lone adatom": {"r²SCAN+rVV10": -0.15, "RPBE": -0.19, "PBEsol": -0.04}, "energy per atom over the bulk metal": {"r²SCAN+rVV10": 1.08, "RPBE": 0.89, "PBEsol": 1.18}, "binding per atom, against free atoms": {"r²SCAN+rVV10": 6.88, "RPBE": 6.16, "PBEsol": 7.6}}, "agreement_on_the_sign": {"binding per atom, against lone adatoms": "too close to tell, as a value is within 0.04 eV of zero"}, "forms_not_found": {"heaped": "The potentials' search gave no heaped structure, so DFT tried none."}, "structures_in_r²SCAN+rVV10": {"surface_cell_ang": [[10.95, -7.74], [7.3, 10.33]], "flat": {"shape": "a line", "raised_atoms": 0, "distances_between_neighbours_ang": [2.64], "each_atom's_nearest_in_the_slab_ang": ["W 2.42, W 2.45", "W 2.42, W 2.45"], "heights_over_the_clean_slab's_highest_atom_but_H_ang": [1.88, 1.88], "largest_move_of_a_slab_atom_but_H_ang": 0.12, "bader_charge_e": -0.98, "atoms'_Hirshfeld_moments_muB": [0.0, 0.0], "moment_of_the_cell_muB": 0.0, "work_function_eV": 4.56, "binding_within_the_cluster_lifted_off_and_frozen_eV": 1.58, "binding_of_that_frozen_cluster_to_the_slab_eV": 12.18, "distance_to_its_periodic_image_ang": 11.3, "atoms_from_its_middle_ang": ["Re 1.32 -0.01 0.00", "Re -1.32 0.01 0.00"], "nearest_slab_atoms_ang": ["W -0.46 1.34 -1.83", "W 0.46 -1.34 -1.83", "W 2.27 1.31 -1.83", "W -2.28 -1.30 -1.83", "W 3.16 -1.30 -1.77", "W -3.17 1.30 -1.77"]}}, "lone_adatom": {"binding_against_the_free_atom_eV": {"r²SCAN+rVV10": 6.95, "RPBE": 6.25, "PBEsol": 7.63}, "in_r²SCAN+rVV10": {"each_atom's_nearest_in_the_slab_ang": ["W 2.41, W 2.41, W 2.77, W 2.77"], "heights_over_the_clean_slab's_highest_atom_but_H_ang": [1.79], "largest_move_of_a_slab_atom_but_H_ang": 0.12, "bader_charge_e": -0.6, "atoms'_Hirshfeld_moments_muB": [0.0], "moment_of_the_cell_muB": 0.0, "work_function_eV": 4.67}}, "free_atom's_unpaired_electrons": {"r²SCAN+rVV10": 5.0, "RPBE": 5.0, "PBEsol": 5.0}, "bulk_metal_cohesive_energy_eV": {"r²SCAN+rVV10": 7.96, "RPBE": 7.04, "PBEsol": 8.79}, "clean_slab_in_r²SCAN+rVV10": {"work_function_eV": 4.98}, "run_times": ["search for a cluster's structures on the learned potential PET-MAD-S v1.6.0, 2 runs (97 to 98 atoms): 92 to 330 s each on 8 vCPUs (AMD EPYC, Intel Xeon).", "search for a cluster's structures on the learned potential PET-OMat-S v1.0.0, 2 runs (97 to 98 atoms): 136 to 324 s each on 8 vCPUs (AMD EPYC).", "r²SCAN+rVV10 points of a first look at a cluster (first steps chosen on PET-MAD-S v1.6.0, corrected to them), in the DFT code, 3 runs (97 to 98 atoms): 206 to 281 s each on 16 vCPUs (AMD EPYC).", "r²SCAN+rVV10 points of a first look at a cluster (first steps chosen on PET-OMat-S v1.0.0, corrected to them), in the DFT code, 2 runs (97 to 98 atoms): 205 to 301 s each on 16 vCPUs (AMD EPYC).", "r²SCAN+rVV10 points that relax a cluster, with the search for lower states (first steps chosen on PET-MAD-S v1.6.0, corrected to them), in the DFT code, 2 runs (97 to 98 atoms): 436 to 441 s each on 32 vCPUs (AMD EPYC).", "RPBE points that relax a cluster, with the search for lower states (first steps chosen on PET-MAD-S v1.6.0, corrected to them), in the DFT code, 2 runs (97 to 98 atoms): 184 to 189 s each on 32 vCPUs (AMD EPYC).", "PBEsol points that relax a cluster, with the search for lower states (first steps chosen on PET-MAD-S v1.6.0, corrected to them), in the DFT code, 2 runs (97 to 98 atoms): 171 to 178 s each on 32 vCPUs (AMD EPYC).", "r²SCAN+rVV10 single points of a cluster lifted off its slab, with the search for lower states, in the DFT code (2 atoms): 117 s on 8 vCPUs (AMD EPYC).", "r²SCAN+rVV10 relaxation of a bulk metal in the DFT code, 2 runs (1 to 2 atoms): 9 to 15 s each on 8 vCPUs (AMD EPYC).", "r²SCAN+rVV10 relaxation of a clean slab (96 atoms): 824 s on 16 vCPUs (AMD EPYC).", "test of whether clusters break a slab's bonds, on the learned potential PET-MAD-S v1.6.0 (100 atoms): 139 s on 4 vCPUs (AMD EPYC).", "test of whether clusters break a slab's bonds, on the learned potential PET-OMat-S v1.0.0 (100 atoms): 98 s on 4 vCPUs (AMD EPYC).", "r²SCAN+rVV10 points that relax a cluster (first steps chosen on PET-MAD-S v1.6.0, corrected to them), in the DFT code (97 atoms): 343 s on 8 vCPUs (AMD EPYC).", "r²SCAN+rVV10 points that relax a cluster (first steps chosen on PET-OMat-S v1.0.0, corrected to them), in the DFT code (97 atoms): 233 s on 8 vCPUs (AMD EPYC).", "RPBE relaxation of a bulk metal in the DFT code, 2 runs (1 to 2 atoms): 7 to 8 s each on 8 vCPUs (AMD EPYC).", "RPBE relaxation of a clean slab, 2 runs (96 atoms): 51 to 426 s each on 16 vCPUs (AMD EPYC).", "PBEsol relaxation of a bulk metal in the DFT code, 2 runs (1 to 2 atoms): 8 to 9 s each on 8 vCPUs (AMD EPYC).", "PBEsol relaxation of a clean slab, 2 runs (96 atoms): 50 to 368 s each on 16 vCPUs (AMD EPYC).", "r²SCAN+rVV10 single point of a clean slab, with the search for lower states, in the DFT code (96 atoms): 764 s on 16 vCPUs (AMD EPYC).", "r²SCAN+rVV10 states of a free atom in the DFT code (1 atoms): 34 s on 8 vCPUs (AMD EPYC).", "RPBE single point of a clean slab, with the search for lower states, in the DFT code (96 atoms): 435 s on 16 vCPUs (AMD EPYC).", "RPBE states of a free atom in the DFT code (1 atoms): 10 s on 8 vCPUs (AMD EPYC).", "PBEsol single point of a clean slab, with the search for lower states, in the DFT code (96 atoms): 374 s on 16 vCPUs (AMD EPYC).", "PBEsol states of a free atom in the DFT code (1 atoms): 11 s on 8 vCPUs (AMD EPYC)."]}